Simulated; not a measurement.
{"series": "Ordered monolayers: R–OH → RO* + ½ H₂; bare Al(111); 4.84 molecules per nm²", "what_changes": "the tail", "about": "These values are gathered from the members' own records, and the series may have further members that aren't given here. A pair of members is compared in the methods that have both. The methods disagree on it if two put it in opposite orders, each by more than any stated margin, and it's otherwise too close to tell if one is within that margin. Signs are counted likewise. A percentage is null where the mean size is within the margin. Agreement between methods doesn't show that they're right.", "quantities": [{"quantity": "the energy of the equation, per molecule, in eV", "methods_and_checks": ["Plane-wave PAW DFT in VASP 6.6.1, at 0 K with no vibrations. rev-vdW-DF2 relaxed the structures, and r²SCAN+rVV10, optB88-vdW and BEEF-vdW are single points on those. This slab is thin: in single points with six more planes, three layers bound 0.05 to 0.14 eV (3 to 4%) more weakly, and their changes of work function were up to 0.1 eV (8%) more negative. These calculations missed our marks against measured monolayers, as their changes of work function are off by 69 to 87%, mostly too negative, and their energies are unchecked. A second, harder search of 55 random layers found a packing over 0.1 eV lower for 3 of them, by up to 0.3 eV (16%). It moved their changes of work function, which depend strongly on the packing, by about 0.14 eV (12%) on average, and by up to 1.6 eV."], "members": [{"member": "R = butyl", "rev-vdW-DF2": -1.39, "r²SCAN+rVV10": -1.21, "optB88-vdW": -1.66, "BEEF-vdW": -1.13}, {"member": "R = phenyl", "rev-vdW-DF2": -1.44, "r²SCAN+rVV10": -1.41, "optB88-vdW": -1.69, "BEEF-vdW": -1.2}, {"member": "R = octyl", "rev-vdW-DF2": -1.71, "r²SCAN+rVV10": -1.54, "optB88-vdW": -2.12, "BEEF-vdW": -1.35}, {"member": "R = dodecyl", "rev-vdW-DF2": -2.04, "r²SCAN+rVV10": -1.88, "optB88-vdW": -2.6, "BEEF-vdW": -1.54}, {"member": "R = octadecyl", "rev-vdW-DF2": -2.54, "r²SCAN+rVV10": -2.39, "optB88-vdW": -3.31, "BEEF-vdW": -1.9}], "agreement": {"margin": 0.1, "all methods": {"on_each_member's_sign": {"agree": 5, "disagree": 0}, "on_each_pair's_order": {"agree": 9, "disagree": 0, "too_close_to_tell": 1}}, "r²SCAN+rVV10 against rev-vdW-DF2": {"on_each_member's_sign": {"agree": 5, "disagree": 0}, "on_each_pair's_order": {"agree": 9, "disagree": 0, "too_close_to_tell": 1}, "mean_difference": 0.138, "mean_absolute_difference_as_percent_of_the_mean_size": 7.6, "mean_absolute_difference_in_changes_between_members_as_percent_of_their_mean_size": 11.0}, "optB88-vdW against rev-vdW-DF2": {"on_each_member's_sign": {"agree": 5, "disagree": 0}, "on_each_pair's_order": {"agree": 9, "disagree": 0, "too_close_to_tell": 1}, "mean_difference": -0.452, "mean_absolute_difference_as_percent_of_the_mean_size": 24.8, "mean_absolute_difference_in_changes_between_members_as_percent_of_their_mean_size": 45.9}, "BEEF-vdW against rev-vdW-DF2": {"on_each_member's_sign": {"agree": 5, "disagree": 0}, "on_each_pair's_order": {"agree": 9, "disagree": 0, "too_close_to_tell": 1}, "mean_difference": 0.4, "mean_absolute_difference_as_percent_of_the_mean_size": 21.9, "mean_absolute_difference_in_changes_between_members_as_percent_of_their_mean_size": 35.9}}}, {"quantity": "the change of work function, in eV", "methods_and_checks": ["Plane-wave PAW DFT in VASP 6.6.1, at 0 K with no vibrations. rev-vdW-DF2 relaxed the structures, and r²SCAN+rVV10, optB88-vdW and BEEF-vdW are single points on those. This slab is thin: in single points with six more planes, three layers bound 0.05 to 0.14 eV (3 to 4%) more weakly, and their changes of work function were up to 0.1 eV (8%) more negative. These calculations missed our marks against measured monolayers, as their changes of work function are off by 69 to 87%, mostly too negative, and their energies are unchecked. A second, harder search of 55 random layers found a packing over 0.1 eV lower for 3 of them, by up to 0.3 eV (16%). It moved their changes of work function, which depend strongly on the packing, by about 0.14 eV (12%) on average, and by up to 1.6 eV."], "members": [{"member": "R = butyl", "rev-vdW-DF2": -1.65, "r²SCAN+rVV10": -1.73, "optB88-vdW": -1.62, "BEEF-vdW": -1.6}, {"member": "R = phenyl", "rev-vdW-DF2": -0.27, "r²SCAN+rVV10": -0.28, "optB88-vdW": -0.23, "BEEF-vdW": -0.17}, {"member": "R = octyl", "rev-vdW-DF2": -1.71, "r²SCAN+rVV10": -1.8, "optB88-vdW": -1.68, "BEEF-vdW": -1.67}, {"member": "R = dodecyl", "rev-vdW-DF2": -1.7, "r²SCAN+rVV10": -1.78, "optB88-vdW": -1.67, "BEEF-vdW": -1.65}, {"member": "R = octadecyl", "rev-vdW-DF2": -1.68, "r²SCAN+rVV10": -1.77, "optB88-vdW": -1.65, "BEEF-vdW": -1.64}], "agreement": {"margin": 0.3, "all methods": {"on_each_member's_sign": {"agree": 4, "disagree": 0, "too_close_to_tell": 1}, "on_each_pair's_order": {"agree": 4, "disagree": 0, "too_close_to_tell": 6}}, "r²SCAN+rVV10 against rev-vdW-DF2": {"on_each_member's_sign": {"agree": 4, "disagree": 0, "too_close_to_tell": 1}, "on_each_pair's_order": {"agree": 4, "disagree": 0, "too_close_to_tell": 6}, "mean_difference": -0.07, "mean_absolute_difference_as_percent_of_the_mean_size": 5.0, "mean_absolute_difference_in_changes_between_members_as_percent_of_their_mean_size": 5.8}, "optB88-vdW against rev-vdW-DF2": {"on_each_member's_sign": {"agree": 4, "disagree": 0, "too_close_to_tell": 1}, "on_each_pair's_order": {"agree": 4, "disagree": 0, "too_close_to_tell": 6}, "mean_difference": 0.032, "mean_absolute_difference_as_percent_of_the_mean_size": 2.3, "mean_absolute_difference_in_changes_between_members_as_percent_of_their_mean_size": 0.7}, "BEEF-vdW against rev-vdW-DF2": {"on_each_member's_sign": {"agree": 4, "disagree": 0, "too_close_to_tell": 1}, "on_each_pair's_order": {"agree": 4, "disagree": 0, "too_close_to_tell": 6}, "mean_difference": 0.056, "mean_absolute_difference_as_percent_of_the_mean_size": 4.0, "mean_absolute_difference_in_changes_between_members_as_percent_of_their_mean_size": 4.4}}}]}